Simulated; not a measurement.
{"reaction": "Pt(CH3)2(cod) + (CH3)2NNH2 → Pt(CH3N(CH3)NH)(CH3)(cod) + CH4", "what": "Protolysis in the gas: the CH3N(CH3)NH of (CH3)2NNH2 takes the place of CH3 on Pt, and that leaves with its H.", "abbreviations": {"cod": "1,5-cyclooctadiene, C8H12"}, "about": "One reaction of two uncharged molecules in the gas. The first is a precursor for atomic layer or chemical vapour deposition, a fragment of one or the product of its earlier exchanges, and the other a co-reactant, etchant, by-product or radical that it may meet. Such reactions run where doses overlap, and are only analogues of those on a surface. The reaction was listed by rule, so the same pair may react faster in another way, and its molecules may never have been made. Each is taken as a monomer, though some, such as BH3 and many of Al's, dimerise. Formulas show which atoms are joined, and no multiple bonds.", "method": {"program": "PySCF 2.15.1, in Gaussian basis sets with density fitting. Elements beyond Kr have scalar-relativistic core potentials, and lighter ones no relativity.", "search": "The learned potential OrbMol-v2 searched each molecule's shapes, conformers and spins. It sought the path from random guesses with the bonds half made, and by drawing the free molecules together, and followed each saddle down on both sides. Isomers of one complex are taken to interconvert freely.", "structures": "The lowest few forms of each molecule and the lowest path's saddles were relaxed in ωB97X-D3(BJ), in def2-TZVP with def2-SVP on C and H. So were that path's intermediates, and the reactants' complex and the deepest one where the potential binds them by over 34 kJ/mol, in one whole spin. That functional also gave the harmonic vibrations (by finite differences), the dipoles, the Mayer bond orders and the Hirshfeld charges, whose free atoms are spherical, spin-restricted Hartree–Fock ones.", "energies": "Single points on those structures in def2-TZVPD, with no counterpoise correction. ωB97M-V is the main method, and each molecule has the spin that is lowest in it. Open shells are unrestricted, and so is a singlet saddle, pair's complex or molecule with a partly filled d shell, where ωB97X-D3(BJ) finds that lower. Those states were tested for stability only in that functional, from which the others start. The d⁰ molecules of Cr, Ru and Os were tested too, unless a doubt says otherwise, but are taken as open shells only where all four functionals prefer that by 8 kJ/mol or more, since exact exchange favours it. Other singlet molecules are restricted and untested. r²SCAN has no exact exchange, and usually puts barriers too low. Spin–orbit coupling is left out, but for the levels of free O, OH and halogen atoms, which are from separate first-order PBE0 runs in our DFT code.", "thermal_terms": "Ideal gases at 1 bar, of rigid rotors with unscaled harmonic vibrations, each in one conformer. The entropy of modes under about 100 cm⁻¹ is damped by Grimme's formula. All the methods share these terms.", "rates": "Transition-state theory from the free reactants over each saddle, with Eckart's tunnelling. That is in series with their meeting, as hard spheres 5 Å across, and with the products' parting, by detailed balance with such a meeting (or for a single product, with its falling apart at kT/h). They're forward rates, in the limit of high pressure, with any complex in a steady state. An error of 10 kJ/mol changes one eightfold at 300 °C. The shared entropies' error can be tenfold too, and isn't in the spread."}, "known_errors": ["Against measurements on small molecules, ωB97M-V missed three of our five marks. Its reaction enthalpies are off by 7 kJ/mol on average (8%) in 27 cases with no transition metal, which passed, and by 20 (24%) in 14 with one, which missed. Its 16 rates of abstraction are off threefold on average, which passed. Its 12 other rates are off twentyfold, and their changes between like cases by 106%, which missed. The worst are its only two of transition metals: Ti(NMe2)4 with NH3 is ten million times too slow, for no known reason, and Fe(CO)4 with H2, which changes spin, 20,000 times too fast. Its 20 activation energies are off by 7 kJ/mol (42%), which missed. In that order CCSD(T), which lacks that Ti case, is off by 6%, 16%, elevenfold, eightfold and 21%. Four more cases have no calculated rate. Nearly all the rates are of silanes and germanes, and none is of Mo, W, Ru, Rh or Ir, nor of an exchange between centres, a silylation, an addition to an oxo or a transfer of O.", "In 47 random cases with a rate, most of them small, a separate search from other random starts gave one over ten times higher in 1 (2%), by 300,000 times, and over ten times lower in 2.", "DFT refines only the potential's lowest saddle for a stage, unless that fails. "], "molecules": {"Pt(CH3)2(cod)": {"spin": "singlet", "reacting_bonds": ["Pt–C 2.06 Å, order 0.93"], "charges_e": ["Pt +0.36"], "dipole_D": 3.82, "symmetry_number": 2}, "(CH3)2NNH2": {"spin": "singlet", "reacting_bonds": ["H–N 1.01 Å, order 0.99"], "dipole_D": 1.7, "symmetry_number": 1}, "Pt(CH3N(CH3)NH)(CH3)(cod)": {"spin": "singlet", "reacting_bonds": ["Pt–N 1.97 Å, order 0.82"], "charges_e": ["Pt +0.41"], "dipole_D": 2.69, "symmetry_number": 1}, "CH4": {"spin": "singlet", "reacting_bonds": ["H–C 1.10 Å, order 1.00"], "dipole_D": 0.0, "symmetry_number": 12}}, "reaction_enthalpy_at_298_K_kJ_mol": {"ωB97M-V": -38.9, "PW6B95-D3(BJ)": -43.3, "PBE0-D3(BJ)": -41.3, "r²SCAN-D4": -49.3, "range": "10.4 kJ/mol, 24% of their mean size", "signs": "agree"}, "of_which_zero_point_kJ_mol": -4.8, "reaction_entropy_at_298_K_J_mol_K": -44.7, "ωB97M-V_reaction_free_energy_at_1_bar_kJ_mol": {"100 °C": -21.6, "200 °C": -16.2, "300 °C": -10.7, "400 °C": -5.0}, "paths": [{"whole_spin": "singlet", "tries": 200, "path": "The lowest found. A lower one may exist.", "stages": [{"imaginary_mode_cm-1": "1574i", "enthalpy_over_the_free_reactants_at_298_K_kJ_mol": {"ωB97M-V": 137.3, "PW6B95-D3(BJ)": 139.2, "PBE0-D3(BJ)": 125.1, "r²SCAN-D4": 119.9, "range": "19.3 kJ/mol, 15% of their mean size", "signs": "agree"}, "of_which_zero_point_kJ_mol": -8.6, "entropy_at_298_K_J_mol_K": -196.9, "parting": ["Pt–C 2.46 Å, order 0.47", "H–N 1.29 Å, order 0.37"], "forming": ["Pt–N 2.19 Å, order 0.41; summed over that group's 2 donor atoms, 0.44", "H–C 1.42 Å, order 0.50"], "other_bonds_between_the_two": ["Pt–H 2.04 Å, order 0.12"], "charge_on_the_first_reactants_atoms_e": 0.07, "structure_Å": "Pt 0.00 0.00 0.00; C 1.48 0.29 -1.39; H 2.42 0.63 -0.93; H 1.16 1.05 -2.12; H 1.67 -0.65 -1.92; C -1.12 2.01 -0.87; H -0.81 2.48 -1.82; H -2.17 2.28 -0.66; H -0.50 2.48 -0.09; C -1.45 -1.06 1.45; H -2.17 -1.49 0.74; C -1.55 0.29 1.67; H -2.35 0.82 1.16; C -0.81 1.07 2.74; H -1.36 0.98 3.70; H -0.86 2.13 2.46; C 0.66 0.67 2.91; H 0.77 -0.15 3.64; H 1.21 1.52 3.34; C 1.31 0.27 1.58; H 2.16 0.90 1.29; C 1.36 -1.09 1.10; H 2.24 -1.36 0.50; C 0.75 -2.29 1.82; H 1.41 -2.62 2.64; H 0.72 -3.12 1.09; C -0.67 -2.02 2.33; H -0.65 -1.63 3.36; H -1.22 -2.97 2.39; C -3.32 -1.18 -2.61; H -3.65 -0.13 -2.56; H -4.19 -1.84 -2.46; H -2.91 -1.37 -3.63; N -2.33 -1.42 -1.58; C -1.87 -2.80 -1.58; H -1.39 -3.08 -2.55; H -1.12 -2.93 -0.78; H -2.71 -3.48 -1.40; N -1.23 -0.55 -1.73; H -1.31 0.70 -1.40; H -0.70 -0.76 -2.58"}], "lowest_complexes_found": [{"what": "the reactants' complex", "enthalpy_over_the_free_reactants_at_298_K_kJ_mol": {"ωB97M-V": -31.4, "PW6B95-D3(BJ)": -28.6, "PBE0-D3(BJ)": -29.0, "r²SCAN-D4": -28.6, "range": "2.8 kJ/mol, 10% of their mean size", "signs": "agree"}, "entropy_at_298_K_J_mol_K": -166.6, "parting": ["Pt–C 2.06 Å, order 0.99", "H–N 1.02 Å, order 0.96"], "forming": ["Pt–N 3.54 Å, order 0.04", "H–C 2.95 Å, order 0.00"], "charge_on_the_first_reactants_atoms_e": 0.01}]}], "rates": {"°C": [100, 200, 300, 400], "log10_rate_constant_cm3_per_molecule_and_s": {"ωB97M-V": [-35.0, -31.3, -28.7, -26.8], "PW6B95-D3(BJ)": [-35.3, -31.5, -28.9, -27.0], "PBE0-D3(BJ)": [-33.3, -29.9, -27.6, -25.9], "r²SCAN-D4": [-32.6, -29.4, -27.1, -25.5], "range": [2.7, 2.1, 1.8, 1.5]}, "ωB97M-V_log10_chance_per_collision": [-25.5, -21.8, -19.3, -17.4], "ωB97M-V_limited_at_300_°C_by": "a saddle", "ωB97M-V_tunnelling_factor_at_the_highest_saddle": [9.5, 3.2, 2.1, 1.7]}, "run_times": ["search over shapes, conformers and spins, with the learned potential OrbMol-v2, 2 runs (29 to 36 atoms): 180 to 259 s each on 16 vCPUs (AMD EPYC).", "ωB97X-D3(BJ) relaxations and vibrations, and single points in four functionals, in PySCF (29 atoms): 2,460 s on 8 vCPUs (AMD EPYC).", "search over shapes, conformers and spins, with the learned potential OrbMol-v2, 2 runs (5 to 12 atoms): 9 to 20 s each on 4 vCPUs (Intel Xeon).", "ωB97X-D3(BJ) relaxations and vibrations, and single points in four functionals, in PySCF, 2 runs (5 to 12 atoms): 15 to 291 s each on 4 vCPUs (AMD EPYC).", "ωB97X-D3(BJ) relaxations and vibrations, and single points in four functionals, in PySCF (36 atoms): 7,018 s on 16 vCPUs (AMD EPYC).", "search for a reaction's path, with the learned potential OrbMol-v2, 2 runs (41 atoms): 4,400 to 4,878 s each on 16 vCPUs (AMD EPYC).", "ωB97X-D3(BJ) saddle search and vibrations, and single points in four functionals, in PySCF (41 atoms): 9,380 s on 16 vCPUs (AMD EPYC).", "ωB97X-D3(BJ) relaxation of a complex, its vibrations, and single points in four functionals, in PySCF (41 atoms): 9,154 s on 16 vCPUs (AMD EPYC)."]}